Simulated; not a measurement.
{"formula": "SrAl2Sn2", "space_group": "I4/mmm", "property": "orbital make-up of the electronic states", "method": {"name": "r²SCAN, with Löwdin's projections of the states", "program": "our DFT code", "known_error": "In our tests on 61 crystals, our DFT code and VASP agreed within 0.05 eV on a centre and 1 point on a share nine times in ten, but another choice of orbitals often changes a share by 10 to 60% of itself, and typically moves a centre by 0.1 eV, or by 0.3 for an early metal's d and 0.7 for a metal's p."}, "notes": ["Our DFT code projects the states on free atoms' orbitals, made orthogonal by Löwdin's method, and our own script averages over energy, so counts and shares are approximate.", "A shell's centre is the mean energy of the middle 80% of its filled states, over all its element's atoms, and its marks are the means around their 10% and 90% points. Its count includes its share of the bonds, so a formally empty shell has one too.", "Energies are from the Fermi level, and states are counted down to −17 eV. A shell may have gaps between its marks, so its centre is a mean and needn't be a level. Weight in a distant band can pull a mark far out, and the centre too.", "Densities of states are of both spins, and are converged to about 5%, except beside narrow peaks and in dips. Those at the Fermi level are averaged over about 0.1 eV, so beside a steep edge they take in its tail.", "The rest of the states lies in shells that aren't named, such as most elements' outer s, or in no orbital, as between the atoms. Most metals' empty p shells aren't projected on, so their neighbours' counts and shares take in part of that weight.", "The empty d shell of Sr is projected on for the shares, and not for the counts.", "The d shell of Sr is wide enough to take in part of the neighbours' states, so its weight at the Fermi level can be too high.", "These states are calculated without spin–orbit coupling, which would split Sn 5p."], "caution": "The crystal's structure or ground state is in some doubt; see the notes after the results.", "structure": {"cell": {"a": 4.385, "c": 13.998}, "sites": [["Sr", "2a", 0, 0, 0], ["Al", "4d", 0, 0.5, 0.25], ["Sn", "4e", 0, 0, 0.3731]], "relaxed_in": "r²SCAN", "starting_structure": "a guess, made by putting other elements into a known structure and scaling its cell"}, "values": {"filled_shells": {"Al 3p": {"electrons_per_atom": 2.0, "centre_eV": -4.49, "lower_mark_eV": -9.0, "upper_mark_eV": -1.4}, "Sn 5s": {"electrons_per_atom": 1.5, "centre_eV": -7.3, "lower_mark_eV": -9.9, "upper_mark_eV": -2.2}, "Sn 5p": {"electrons_per_atom": 3.2, "centre_eV": -2.9, "lower_mark_eV": -5.8, "upper_mark_eV": -0.7}}, "states_at_the_fermi_level_per_eV_per_atom": 0.21, "mean_states_per_eV_per_atom_in_ranges_from_the_fermi_level": {"−1.5 to 0 eV": 0.37, "−0.3 to 0 eV": 0.27, "0 to 0.3 eV": 0.24, "0 to 1.5 eV": 0.54}, "shares_at_the_fermi_level_percent": {"Sn 5p": 43, "Al 3p": 14, "Sr 4d": 12, "Sn 5s": 5, "the rest": 25}, "states_at_the_fermi_level_per_eV_per_atom_of_its_element": {"Sr 4d": 0.13, "Al 3p": 0.077, "Sn 5s": 0.027, "Sn 5p": 0.23}}, "ground_state": {"method": "r²SCAN", "program": "our DFT code", "energy_above_hull_meV_per_atom": 119, "magnetic_order": "none"}, "notes_on_the_results": {"notes": ["Within 1.5 eV of the Fermi level the density of states, per eV and atom and averaged over about 0.1 eV, is highest (0.83) at +1.20 eV. Within 1.5 eV of the Fermi level it is lowest (0.21) at +0.05 eV.", "The remaining notes are on the crystal's structure and ground state.", "Another structure of this formula, one built by analogy with a form of SrAl₂Ge₂, in space group P-3m1, lies 73 meV per atom below the crystal."]}, "run_times": {"this_property": ["Our DFT code, r²SCAN single point with density of states, 2 runs (5 atoms, 9×9×9 k-mesh, 16×16×16 k-mesh for the density of states): 9 to 10 s each on 16 vCPUs (AMD EPYC).", "Of these, the runs added for the analysis of the shells (methods run: r²SCAN) used 2.7 vCPU-minutes.", "Of these, the runs added for the analysis of the Fermi level (methods run: r²SCAN) used 2.4 vCPU-minutes.", "A calculation may also rest on runs that weren't added for it."]}}